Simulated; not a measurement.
{"material": "P-6m2 MoP(0001) on Cmc2₁ SrBi₂Ta₂O₉(110)", "family": "metals on semiconductors and insulators", "design": {"substrate": "SrBi2Ta2O9", "film": "MoP", "fit": 1}, "method": "One abrupt interface between two stoichiometric slabs in vacuum, at 0 K, with the film strained to the substrate. Indices are on the axes of each space group's standard setting. Each crystal was relaxed beforehand in r²SCAN+rVV10 in VASP. The learned potential PET-MAD ranked its faces and endings, and with D3 chose the arrangement, and but for magnetic metals and some other magnets set the film's thinning and inner displacements and each slab's far face, which DFT holds as they are. r²SCAN+rVV10 in our DFT code (PAW, 480 eV, dipole correction) relaxed up to 6 Å on each side of the interface, and the same atoms of each slab alone, for up to three pairs of endings. The values are those of the pair with the highest work of separation less the cost of its two cuts, which is the potential's less what the bare slabs gain in DFT. Band edges are those of the unstrained bulk crystals in HSE06, plus any spin–orbit shift from r²SCAN in VASP, lined up by the atoms' potentials in each slab's middle, and followed to the interface along any field there.", "check_against_measurements": {"summary": "The barriers were compared with published measurements on 249 pairs, whatever face was measured and with a pair's two barriers related by its measured gap, and were 0.45 eV off for electrons and 0.53 for holes (root mean square), with the largest misses on wide gaps. Their differences between two substrates under one metal beat predicting none, though for electrons only narrowly without the gaps of over 5 eV, but those between two metals on one substrate didn't: they were 0.44 eV off against 0.38, though 70% of those measured at 0.2 eV or more had the right sign. The works were compared with those of 62 pairs, mostly from liquid drops on ceramics or glass and then raised by 28% (the median by which the solid metals' calculated surface energies exceed their liquids' measured surface tensions), and were 0.76 J/m² too high on average, most of all on nitrides, SiC and diamond, and their differences were worse than predicting none (1.04 against 0.54 J/m²). The dipole is unchecked. Where two metals' barriers were calculated to differ by 0.65 eV or more, the measured difference was typically a third of that, so a ranking of metals is the calculation's, and may not hold in real contacts. The 25 electron barriers that were calculated at 0.6 eV or less, with 1.5 eV or more for holes, were 0.5 eV too low on average. About a fifth of the library was added after this comparison: most of its magnets, ordered alloys and semimetals, every crystal of over 24 atoms, and those with Pr, Nd or a noble gas. Eleven electron barriers with those metals, seven of them Cr's, were then 0.77 eV off, or 0.43 without Cr on BN, which was 2.2 eV too low. Three more were stopped unfinished.", "properties": {"electron barrier": {"bar": "missed, with an error in a change of substrate of 0.63 eV, against a bar of 0.40 and 1.31 for predicting no change", "least_change_taken_as_resolved": "0.65 eV"}, "hole barrier": {"bar": "missed, with an error in a change of substrate of 0.80 eV, against a bar of 0.40 and 1.71 for predicting no change", "least_change_taken_as_resolved": "0.8 eV"}}, "failed": {"a barrier's change between two metals on one substrate": "an error of 0.44 eV, against a bar of 0.40 and 0.38 for predicting no change", "work of separation": "an error in a change of 1.04 J/m², against a bar of 0.45 and 0.54 for predicting no change"}}, "known_limit": "Against measurements of liquid metals on crystals with a gap, this method's works of separation did worse than predicting no change. They are those of ideal, clean faces, and can be many times the measured ones, above all on diamond, SiC and nitrides. Our DFT code often warns that a k-mesh, which is shifted off Γ, lacks the crystal's symmetry. For 107 bulk crystals with that warning, the HSE06 gaps were within 0.1 eV of VASP's. Its effect on the slabs is untested.", "warnings": ["Only those faces of SrBi₂Ta₂O₉ that have small cells were tried, so it may have one of lower energy.", "Nothing tests how far the two crystals would react in time, or whether this interface could be grown. Other faces, endings or oxygen contents can give very different values."], "caution": "Some of these results are doubtful; see the notes after them.", "substrate": {"formula": "SrBi2Ta2O9", "space_group": "Cmc2_1", "lattice_lengths_A": [24.755, 5.533, 5.518], "face": "(110)", "cells_in_the_ending": 1, "outer_planes_before_relaxing": "O, BiO at 0.8 Å, TaO₂ at 1.3 Å, SrO₂ at 1.7 Å (the cut goes through a plane of BiO₂, and leaves it partly filled, with O)", "on_the_relaxed_bare_face": "each element's outermost atom lies at a depth of 0.0 Å for O, 0.7 Å for Bi, 1.0 Å for Sr and 1.2 Å for Ta", "hse06_gap_eV": 3.74, "r2scan_rvv10_gap_without_spin_orbit_coupling_eV": 2.9, "spin_orbit_coupling_included": true, "bare_ionisation_energy_eV": 7.38, "bare_electron_affinity_eV": 3.64}, "film": {"formula": "MoP", "space_group": "P-6m2", "lattice_lengths_A": [3.229, 3.229, 3.18], "face": "(0001)", "cells_in_the_ending": 1, "outer_planes_before_relaxing": "Mo, P at 1.6 Å", "on_the_relaxed_bare_face": "each element's outermost atom lies at a depth of 0.0 Å for Mo and 1.4 Å for P", "note": "The lattice lengths are the unstrained crystal's, and the bare levels the strained film's.", "bare_work_function_eV": 4.25}, "fit": "8 cells of MoP(0001) on 1 of SrBi₂Ta₂O₉(110), with [10-10] along [001], in 70.0 Å² and 176 atoms; the film is strained by −1.3% and −1.8% in the plane and +1.0% along its normal", "values": {"electron_barrier_eV": 0.94, "hole_barrier_eV": 2.79, "work_of_separation_J_per_m2": 2.2, "shortest_distance_across_A": 1.96, "interface_dipole_eV": -0.33}, "standard_errors": {"work_of_separation_J_per_m2": 0.06, "electron_barrier_eV": 0.27, "hole_barrier_eV": 0.27, "interface_dipole_eV": 0.24, "shortest_distance_across_A": 0.05}, "definitions": {"electron_barrier_eV": "The substrate's conduction edge less the Fermi level.", "hole_barrier_eV": "The Fermi level less the substrate's valence edge.", "work_of_separation_J_per_m2": "The energy to part the interface into two relaxed slabs, with the film still strained.", "shortest_distance_across_A": "The shortest distance between an atom of the substrate and one of the film.", "interface_dipole_eV": "How far joining raises the film's levels against the substrate's, from where a common vacuum level puts them.", "standard_errors": "Rough allowances for tied endings, a field in a slab, charge in r²SCAN's bands or a semimetal's gap on the k-mesh. They aren't statistical, and leave out the method's own error."}, "search": ["the learned potential PET-MAD, with D3's dispersion, relaxed 96 placings of 6 pairs of endings, and has a work of separation of 2.06 J/m² for this one", "SrBi₂Ta₂O₉ ends, before relaxing and in one cell of its face, in O, BiO at 0.8 Å, TaO₂ at 1.3 Å, SrO₂ at 1.7 Å (the cut goes through a plane of BiO₂, and leaves it partly filled, with O)", "MoP ends, before relaxing and in one cell of its face, in Mo, P at 1.6 Å"], "other_endings": ["in the same DFT with SrBi₂Ta₂O₉ ending in O, BiO at 1.0 Å, TaO₂ at 1.5 Å, SrO₂ at 1.9 Å (the cut goes through a plane of BiO₃, and leaves it partly filled, with O), which ranks 0.12 J/m² behind: electron barrier 0.40 eV, hole barrier 3.34 eV, dipole +0.15 eV and work of separation 2.07 J/m², with a bare ionisation energy of 7.44 eV for SrBi₂Ta₂O₉ and Mo–O nearest across (its joined cell's furthest atom, of O, moved 1.72 Å; less sure, for a rearranged joined cell, a rearranged bare slab and the start of a reaction or of mixing)", "in the same DFT with SrBi₂Ta₂O₉ ending in BiO, O at 0.4 Å, O at 0.7 Å, Ta at 1.2 Å (the cut goes through a plane of BiO₃, and leaves it partly filled, with BiO), which ranks 0.50 J/m² behind: electron barrier 0.77 eV, hole barrier 2.97 eV, dipole +0.36 eV and work of separation 1.67 J/m², with a bare ionisation energy of 6.86 eV for SrBi₂Ta₂O₉ and Mo–O nearest across (its joined cell's furthest atom, of O, moved 1.13 Å; less sure, for a rearranged bare slab)", "another pair of endings ties with the first, in this ranking or in the potential's alone, so its values could have come first"], "bonding": "shortest distance across 1.96 Å (Mo–O, the film's atom first); contacts within 1.17 times their covalent radii and 0.7 Å of both atoms' shortest: Mo–O 11.4 per nm² at 1.96–2.37 Å, Mo–Bi 2.9 per nm² at 2.80–2.95 Å, Mo–Ta 1.4 per nm² at 2.85 Å", "structure": {"cell_A": [[5.518, 0.0, 0.0], [0.0, 12.683, 0.0], [0.0, 0.0, 48.0]], "symbols": "O Bi O O Ta O O Sr O Ta O O O Bi Bi O O O Ta O Sr O O Ta O O Bi O O Bi O O Ta O O Sr O Ta O O O Bi Bi O O O Ta O Sr O O Ta O O Bi O O Bi O O Ta O O Sr O Ta O O O Bi Bi O O O Ta O Sr O O Ta O O Bi O O Bi O O Ta O O Sr O Ta O O O Bi Bi O O O Ta O Sr O O Ta O O Bi O P Mo P Mo P Mo P Mo P Mo P Mo P Mo P Mo P Mo P Mo P Mo P Mo P Mo P Mo P Mo P Mo P Mo P Mo P Mo P Mo P Mo P Mo P Mo P Mo P Mo P Mo P Mo P Mo P Mo P Mo P Mo P Mo", "substrate_atoms": 112, "positions_from_the_learned_potential_A": [[4.38, 2.94, 6.71], [5.14, 12.45, 7.61], [4.4, 6.86, 7.68], [2.93, 0.79, 7.84], [3.07, 2.69, 7.93], [2.58, 4.73, 7.86], [1.07, 10.96, 8.35], [0.1, 4.7, 7.98], [3.94, 10.88, 8.34], [3.02, 6.51, 8.82], [1.33, 2.69, 9.14], [4.15, 2.89, 9.42], [2.64, 8.23, 9.47], [5.33, 9.42, 9.42], [2.52, 11.8, 9.71], [5.33, 0.38, 9.61], [1.29, 5.87, 9.9], [4.09, 5.79, 10.18], [0.13, 2.05, 10.53], [1.24, 10.32, 10.96], [2.75, 3.95, 11.11], [4.01, 10.3, 11.01], [0.15, 3.86, 11.32], [0.13, 6.03, 11.44], [0.12, 7.86, 11.54], [1.55, 1.55, 11.75], [2.53, 8.8, 11.83], [4.29, 1.6, 11.95], [1.6, 5.7, 12.69], [5.3, 11.14, 12.78], [4.36, 5.65, 12.92], [2.91, 12.07, 13.18], [2.83, 1.27, 13.25], [2.89, 3.37, 13.48], [1.3, 9.64, 13.64], [0.03, 3.32, 13.69], [4.06, 9.62, 13.74], [2.83, 5.37, 14.17], [1.41, 1.36, 14.59], [4.17, 1.33, 14.76], [2.91, 7.1, 14.9], [5.3, 8.11, 14.94], [2.55, 10.61, 15.16], [0.15, 11.62, 15.19], [1.41, 4.71, 15.34], [4.17, 4.67, 15.5], [0.07, 0.67, 15.93], [1.3, 9.1, 16.35], [2.79, 2.71, 16.41], [4.06, 9.08, 16.46], [0.13, 2.67, 16.62], [0.07, 4.77, 16.85], [0.15, 6.65, 16.92], [1.6, 0.39, 17.17], [2.55, 7.58, 17.31], [4.36, 0.34, 17.4], [1.6, 4.49, 18.09], [5.3, 9.93, 18.18], [4.36, 4.44, 18.32], [2.91, 10.86, 18.58], [2.83, 0.06, 18.65], [2.89, 2.16, 18.87], [1.3, 8.43, 19.04], [0.03, 2.11, 19.09], [4.06, 8.41, 19.14], [2.83, 4.16, 19.57], [1.41, 0.16, 19.99], [4.17, 0.12, 20.16], [2.91, 5.89, 20.3], [5.3, 6.9, 20.34], [2.55, 9.4, 20.56], [0.15, 10.41, 20.59], [1.41, 3.5, 20.74], [4.17, 3.46, 20.9], [0.07, 12.14, 21.33], [1.3, 7.89, 21.75], [2.79, 1.51, 21.81], [4.06, 7.87, 21.86], [0.13, 1.46, 22.02], [0.07, 3.56, 22.25], [0.15, 5.44, 22.32], [1.6, 11.86, 22.57], [2.55, 6.37, 22.71], [4.36, 11.81, 22.8], [1.54, 3.14, 23.51], [5.38, 8.72, 23.45], [4.3, 3.14, 23.66], [2.65, 9.8, 24.1], [2.9, 11.69, 24.08], [2.84, 0.94, 24.36], [1.27, 7.32, 24.42], [0.09, 1.01, 24.47], [3.98, 7.37, 24.4], [2.83, 3.15, 24.94], [1.42, 11.79, 25.64], [4.25, 11.65, 25.54], [2.78, 4.91, 25.22], [5.36, 6.7, 26.7], [2.65, 8.39, 25.69], [5.42, 9.1, 25.94], [1.43, 2.41, 26.25], [4.22, 2.41, 26.35], [0.19, 10.76, 26.71], [1.52, 6.98, 27.94], [2.94, 0.38, 27.23], [4.31, 7.94, 28.15], [4.63, 11.45, 28.11], [0.07, 2.87, 27.63], [5.28, 4.71, 27.86], [1.51, 10.27, 27.99], [2.67, 4.79, 28.09], [0.96, 1.45, 28.73], [2.77, 11.23, 41.29], [4.6, 11.23, 39.67], [2.76, 11.23, 38.08], [4.6, 11.23, 36.46], [2.75, 11.22, 34.86], [4.58, 11.2, 33.29], [2.75, 11.21, 31.54], [4.64, 11.33, 30.12], [2.77, 1.72, 41.29], [4.6, 1.72, 39.67], [2.76, 1.72, 38.08], [4.6, 1.72, 36.46], [2.75, 1.73, 34.86], [4.6, 1.73, 33.3], [2.84, 1.69, 31.67], [4.78, 1.68, 30.11], [0.01, 0.13, 41.29], [1.84, 0.13, 39.67], [0.0, 0.13, 38.08], [1.84, 0.14, 36.46], [0.0, 0.12, 34.87], [1.85, 0.11, 33.3], [5.49, 0.11, 31.74], [1.71, 0.26, 30.26], [2.77, 4.89, 41.29], [4.6, 4.89, 39.67], [2.76, 4.89, 38.08], [4.6, 4.89, 36.46], [2.76, 4.91, 34.82], [4.59, 4.9, 33.24], [2.76, 4.93, 31.45], [4.74, 4.83, 30.04], [0.01, 3.3, 41.29], [1.84, 3.3, 39.67], [0.0, 3.31, 38.08], [1.84, 3.31, 36.46], [0.02, 3.33, 34.85], [1.86, 3.32, 33.25], [5.51, 3.31, 31.63], [1.79, 3.1, 30.15], [2.77, 8.06, 41.29], [4.6, 8.06, 39.67], [2.76, 8.06, 38.08], [4.6, 8.06, 36.46], [2.76, 8.06, 34.82], [4.58, 8.07, 33.23], [2.76, 8.15, 31.45], [4.67, 8.04, 29.97], [0.01, 6.47, 41.29], [1.84, 6.47, 39.67], [0.0, 6.48, 38.08], [1.84, 6.48, 36.46], [0.01, 6.48, 34.82], [1.85, 6.5, 33.21], [5.49, 6.48, 31.59], [1.68, 6.63, 30.02], [0.01, 9.64, 41.29], [1.84, 9.64, 39.67], [0.0, 9.65, 38.08], [1.84, 9.65, 36.46], [0.01, 9.63, 34.84], [1.84, 9.64, 33.24], [5.49, 9.67, 31.58], [1.65, 9.79, 29.97]], "relaxed_positions_A": [[4.38, 2.94, 6.71], [5.14, 12.45, 7.61], [4.4, 6.86, 7.68], [2.93, 0.79, 7.84], [3.07, 2.69, 7.93], [2.58, 4.73, 7.86], [1.07, 10.96, 8.35], [0.1, 4.7, 7.98], [3.94, 10.88, 8.34], [3.02, 6.51, 8.82], [1.33, 2.69, 9.14], [4.15, 2.89, 9.42], [2.64, 8.23, 9.47], [5.33, 9.42, 9.42], [2.52, 11.8, 9.71], [5.33, 0.38, 9.61], [1.29, 5.87, 9.9], [4.09, 5.79, 10.18], [0.13, 2.05, 10.53], [1.24, 10.32, 10.96], [2.75, 3.95, 11.11], [4.01, 10.3, 11.01], [0.15, 3.86, 11.32], [0.13, 6.03, 11.44], [0.12, 7.86, 11.54], [1.55, 1.55, 11.75], [2.53, 8.8, 11.83], [4.29, 1.6, 11.95], [1.6, 5.7, 12.69], [5.3, 11.14, 12.78], [4.36, 5.65, 12.92], [2.91, 12.07, 13.18], [2.83, 1.27, 13.25], [2.89, 3.37, 13.48], [1.3, 9.64, 13.64], [0.03, 3.32, 13.69], [4.06, 9.62, 13.74], [2.83, 5.37, 14.17], [1.41, 1.36, 14.59], [4.17, 1.33, 14.76], [2.91, 7.1, 14.9], [5.3, 8.11, 14.94], [2.55, 10.61, 15.16], [0.15, 11.62, 15.19], [1.41, 4.71, 15.34], [4.17, 4.67, 15.5], [0.07, 0.67, 15.93], [1.3, 9.1, 16.35], [2.79, 2.71, 16.41], [4.06, 9.08, 16.46], [0.13, 2.67, 16.62], [0.07, 4.77, 16.85], [0.15, 6.65, 16.92], [1.6, 0.39, 17.17], [2.55, 7.58, 17.31], [4.36, 0.34, 17.4], [1.6, 4.49, 18.09], [5.3, 9.93, 18.18], [4.36, 4.44, 18.32], [2.91, 10.86, 18.58], [2.83, 0.06, 18.65], [2.89, 2.16, 18.87], [1.3, 8.43, 19.04], [0.03, 2.11, 19.09], [4.06, 8.41, 19.14], [2.83, 4.16, 19.57], [1.41, 0.16, 19.99], [4.17, 0.12, 20.16], [2.91, 5.89, 20.3], [5.3, 6.9, 20.34], [2.55, 9.4, 20.56], [0.15, 10.41, 20.59], [1.41, 3.5, 20.74], [4.17, 3.46, 20.9], [0.07, 12.14, 21.33], [1.3, 7.89, 21.75], [2.79, 1.51, 21.81], [4.06, 7.87, 21.86], [0.13, 1.46, 22.02], [0.07, 3.56, 22.25], [0.15, 5.44, 22.32], [1.6, 11.86, 22.57], [2.55, 6.37, 22.71], [4.36, 11.81, 22.8], [1.57, 3.14, 23.47], [5.37, 8.67, 23.49], [4.35, 3.15, 23.71], [2.71, 9.77, 24.04], [2.84, 11.66, 24.09], [2.9, 0.93, 24.38], [1.3, 7.27, 24.34], [0.05, 0.98, 24.48], [4.01, 7.31, 24.39], [2.82, 3.13, 24.92], [1.38, 11.77, 25.57], [4.2, 11.56, 25.65], [2.73, 4.85, 25.32], [5.13, 7.42, 27.59], [2.59, 8.32, 25.61], [5.87, 9.22, 25.89], [1.4, 2.43, 26.22], [4.17, 2.46, 26.4], [0.12, 10.85, 26.83], [1.74, 7.35, 28.0], [2.83, 0.37, 27.21], [4.64, 9.54, 28.08], [4.96, 12.24, 28.14], [0.05, 3.14, 27.48], [5.3, 4.95, 27.76], [1.7, 10.75, 28.06], [2.73, 5.27, 27.93], [1.08, 2.13, 28.8], [2.9, 11.96, 41.32], [4.74, 11.96, 39.7], [2.9, 11.96, 38.11], [4.74, 11.96, 36.49], [2.89, 11.95, 34.89], [4.73, 11.94, 33.31], [2.93, 11.95, 31.58], [4.81, 12.01, 30.1], [2.9, 2.45, 41.32], [4.74, 2.45, 39.7], [2.9, 2.45, 38.11], [4.74, 2.45, 36.49], [2.89, 2.46, 34.89], [4.75, 2.46, 33.33], [2.99, 2.45, 31.71], [4.91, 2.44, 30.16], [0.14, 0.86, 41.32], [1.98, 0.86, 39.7], [0.14, 0.87, 38.11], [1.98, 0.87, 36.49], [0.15, 0.86, 34.9], [2.0, 0.84, 33.33], [5.64, 0.83, 31.74], [1.91, 0.99, 30.31], [2.9, 5.62, 41.32], [4.74, 5.62, 39.7], [2.9, 5.62, 38.11], [4.74, 5.62, 36.49], [2.9, 5.64, 34.86], [4.72, 5.65, 33.24], [2.89, 5.64, 31.49], [4.81, 5.5, 30.01], [0.14, 4.03, 41.32], [1.98, 4.03, 39.7], [0.14, 4.04, 38.11], [1.98, 4.04, 36.49], [0.15, 4.07, 34.89], [1.99, 4.06, 33.29], [5.64, 4.05, 31.68], [1.9, 3.83, 30.18], [2.9, 8.79, 41.32], [4.74, 8.79, 39.7], [2.9, 8.79, 38.11], [4.74, 8.79, 36.49], [2.9, 8.78, 34.86], [4.72, 8.8, 33.26], [2.86, 8.82, 31.54], [4.69, 9.01, 30.08], [0.14, 7.2, 41.32], [1.98, 7.2, 39.7], [0.14, 7.21, 38.11], [1.98, 7.21, 36.49], [0.14, 7.22, 34.85], [1.97, 7.22, 33.24], [5.58, 7.24, 31.5], [1.88, 7.26, 30.05], [0.14, 10.38, 41.32], [1.98, 10.38, 39.7], [0.14, 10.38, 38.11], [1.98, 10.38, 36.49], [0.15, 10.36, 34.88], [1.99, 10.37, 33.26], [5.69, 10.41, 31.63], [1.92, 10.49, 29.99]], "largest_force_eV_per_A": 0.079}, "notes_on_the_results": {"warnings": ["SrBi₂Ta₂O₉'s bare levels, and so the dipole, are those of its partly filled plane, and may be far from a real surface's. So may the line-up, where the crystals hardly bond.", "The joined cell has rearranged, moving an atom of O in SrBi₂Ta₂O₉ by 3.1 Å, and another search could end elsewhere.", "The crystals have begun to react or mix, and the values include that. These atoms have lost at least half of their shortest bonds to their own crystal, and are bonded to the other: 1 O of SrBi₂Ta₂O₉ (from Bi to Mo).", "Alone, the slab of SrBi₂Ta₂O₉ has rearranged, moving an atom of O by 1.9 Å. Its bare levels are that slab's, and the work is measured against it."]}, "run_times": ["structure search with the learned potential PET-MAD and D3 (176 atoms): 1,118 s on 16 vCPUs (AMD EPYC).", "r²SCAN+rVV10 potentials and edges of a bulk crystal in our DFT code (28 atoms): 16 s on 16 vCPUs (AMD EPYC).", "HSE06 band edges of a bulk crystal in our DFT code (28 atoms): 33 s on 60 vCPUs (AMD EPYC).", "r²SCAN+rVV10 relaxation of a slab in our DFT code, 9 runs (64 to 176 atoms): 119 to 4,188 s each on 16 vCPUs (AMD EPYC, Intel Xeon).", "r²SCAN+rVV10 single point of a slab in our DFT code, 3 runs (176 atoms): 294 to 319 s each on 60 vCPUs (Intel Xeon).", "r²SCAN+rVV10 single point of a slab in our DFT code, 4 runs (64 to 112 atoms): 74 to 304 s each on 16 vCPUs (AMD EPYC, Intel Xeon)."]}